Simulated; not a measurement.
{"property": "how strain changes a point defect's energies", "host": "zinc-blende GaAs", "formula": "GaAs", "defect": "Mg on a site of Ga paired with an interstitial Li", "symbol": "Mg_Ga–Li_i", "method": "Plane-wave PAW DFT, in a supercell of 256 sites with one k-point away from Γ, Gaussian smearing of 0.01 eV and no symmetry, at 0 K and without vibrations, dispersion or spin–orbit coupling. Each charge starts from its own lowest site, structure and spin, which a search of many sites, rebonded shapes and random moves had found in r²SCAN and HSE06, without strain and with an older build. HSE06 relaxed the atoms to 0.005 eV/Å without strain, and to 0.01 at each strain of the series. DD-r²SCAN and r²SCAN each moved the atoms again, without strain. Each method has its own lattice and elastic constants, and its cutoff's middle is 390 eV in HSE06, 450 eV in DD-r²SCAN and 450 eV in r²SCAN. DD-r²SCAN is a dielectric-dependent global hybrid on r²SCAN, whose 8.6% of exact exchange is the inverse of r²SCAN's optical permittivity. G₀W₀ gives only the slope of the host's gap, on r²SCAN's orbitals and lattice and among 6×6×6 k-points, and warned that its gap or screening isn't converged. Each relaxed cell was searched for lower electronic states. A strained one starts from the unstrained structure and magnetic order, so another form may come lower under strain. Dipoles come from the stress less the perfect supercell's, averaged over the defect's own symmetry.", "known_error": "Against measurements, and as a share of their mean size, HSE06 missed the volumes of 12 dopants in Si, Ge, GaAs and diamond by 20% on average, the pressure shifts of 16 levels in Si, Ge, GaAs and InP by 19%, and the traceless dipoles of 6 defects in Si and diamond by 26%, with every clear sign right. Most of those levels' shifts are largely the band's own. No other host was checked, and so no oxide or nitride.", "definitions": "Strain and stress are positive in tension. The conventional cell's a lies along x and its b in the plane of x and y, and tensors are listed as xx, yy, zz, yz, xz and xy. The elastic dipole is minus the formation energy's slope in the strain, with the atoms' chemical potentials fixed. The relaxation volume is that energy's slope in the pressure, where 1 Å³ is 6.24 meV/GPa. It's the crystal's change of volume at a fixed number of sites. An atom's listed neighbours are only its nearest, and may leave out bonds that are over about a tenth longer. Under biaxial strain the crystal is a film on the named plane with a free face, and under uniaxial stress a bar along the named direction with free sides, both by linear elasticity. Slopes are for the printed orientation under each equivalent plane or direction. The series takes at each sign the one that lowers the energy most, as if the defect could turn.", "notes": [], "host_crystal": {"space_group": "F-43m", "a_b_c_Å": {"HSE06": [5.684, 5.684, 5.684], "DD-r²SCAN": [5.658, 5.658, 5.658], "r²SCAN": [5.668, 5.668, 5.668]}, "volume_per_atom_Å3": {"HSE06": 22.95, "DD-r²SCAN": 22.64, "r²SCAN": 22.76}, "bulk_modulus_GPa": {"HSE06": 72, "DD-r²SCAN": 75, "r²SCAN": 72}, "elastic_constants_in_HSE06_GPa": {"C11": 117, "C12": 50, "C44": 60}, "band_gap_eV": {"HSE06": 1.28, "DD-r²SCAN": 1.4, "r²SCAN": 0.96}, "gap_under_pressure_meV_per_GPa": {"HSE06": 117.0, "DD-r²SCAN": 113.9, "r²SCAN": 110.7, "G₀W₀": 123.9}}, "states": [{"charge": 0, "net_spin_μB": 0, "structure_in_HSE06": {"point_group_within_0.04_Å": "mm2", "in_words": "One Mg has 4 As at 2.52 to 2.60 Å and 1 Li at 2.89 Å, and lies on a site of Ga, which in the perfect crystal has 4 neighbours at a mean 2.46 Å. One Li lies between the sites, with 4 As at 2.49 to 2.52 Å, 1 Mg at 2.89 Å and 5 Ga at 2.90 to 2.93 Å.", "nearest_atoms_Å": ["Mg 1.45 0.00 0.00", "Li -1.45 0.00 0.00", "As -0.10 -1.48 -1.48", "As -0.10 1.48 1.48", "As -2.93 1.44 -1.44", "As -2.93 -1.44 1.44", "As 2.84 1.49 -1.49", "As 2.84 -1.49 1.49", "Ga -1.50 0.03 2.90", "Ga -1.50 -2.90 -0.03", "Ga -1.50 2.90 0.03", "Ga -1.50 -0.03 -2.90", "Ga -4.37 0.00 0.00"]}, "Bader_charges_and_volumes_in_HSE06": "Mg +1.57 e and 6.9 Å³; Li +0.86 e and 3.3 Å³; the perfect host's As -0.82 e and 29.4 Å³; the perfect host's Ga +0.82 e and 16.5 Å³", "elastic_dipole_eV": {"HSE06": [6.9, 6.2, 6.2, -0.6, 0.0, 0.0], "DD-r²SCAN": [7.3, 6.6, 6.6, -0.7, 0.0, 0.0], "r²SCAN": [7.2, 6.4, 6.4, -0.7, 0.0, 0.0]}, "relaxation_volume_Å3": {"HSE06": 14.4, "DD-r²SCAN": 14.7, "r²SCAN": 14.8}, "slopes_of_the_formation_energy": {"meV_per_%_of_biaxial_strain": {"(0 0 1), (0 1 0)": {"HSE06": -79, "DD-r²SCAN": -83, "r²SCAN": -81}, "(1 0 0)": {"HSE06": -66, "DD-r²SCAN": -70, "r²SCAN": -68}}, "meV_per_%_of_strain_under_uniaxial_stress": {"[1 1 0], [1 -1 0], [1 0 -1], [0 1 -1], [1 0 1]": {"HSE06": -38, "DD-r²SCAN": -41, "r²SCAN": -40}, "[0 1 1]": {"HSE06": -26, "DD-r²SCAN": -27, "r²SCAN": -26}}}}], "agreement_of_the_methods": "Each of the defect's volumes and slopes has 3 methods. Of the 5 that aren't close to zero, they agree on every sign, and their range is a median 5% of the largest size.", "series_in_HSE06": {"hydrostatic_pressure": {"volume_change_%": [-1.5, 0.0, 1.5], "pressure_GPa": [1.12, 0.0, -1.04], "band_gap_eV": [1.413, 1.285, 1.158], "charge_0": {"change_in_formation_energy_meV": [98, 0, -96], "mean_distance_from_Mg_to_its_4_nearest_As_Å": [2.55, 2.564, 2.578], "mean_distance_from_Li_to_its_4_nearest_As_Å": [2.493, 2.504, 2.516]}}, "biaxial_strain_on_(0 0 1)_unless_another_is_named": {"strain_%": [-2.0, -1.0, 0.0, 1.0, 2.0], "stress_GPa": [-2.67, -1.29, 0.0, 1.2, 2.32], "volume_change_per_unit_strain": 1.15, "band_gap_eV": [1.392, 1.342, 1.285, 1.114, 0.947], "charge_0": {"plane": ["(1 0 0)", "(1 0 0)", null, "(0 0 1)", "(0 0 1)"], "change_in_formation_energy_meV": [130, 66, 0, -79, -157], "mean_distance_from_Mg_to_its_4_nearest_As_Å": [2.544, 2.554, 2.564, 2.575, 2.587], "mean_distance_from_Li_to_its_4_nearest_As_Å": [2.484, 2.494, 2.504, 2.512, 2.521]}}, "uniaxial_stress_along_[1 1 0]_unless_another_is_named": {"strain_%": [-1.0, 0.0, 1.0], "stress_GPa": [-1.25, 0.0, 1.19], "volume_change_per_unit_strain": 0.56, "band_gap_eV": [1.27, 1.285, 1.2], "charge_0": {"direction": ["[0 1 1]", null, "[1 1 0]"], "change_in_formation_energy_meV": [26, 0, -39], "mean_distance_from_Mg_to_its_4_nearest_As_Å": [2.559, 2.564, 2.569], "mean_distance_from_Li_to_its_4_nearest_As_Å": [2.498, 2.504, 2.508]}}}, "run_times": ["HSE06 relaxation and search for lower states of the perfect supercell, in the DFT code (256 atoms): 90 s on one H200.", "HSE06 relaxation and search for lower states, in the DFT code (257 atoms): 100 s on one H100.", "HSE06 relaxations and searches for lower states under strain of the perfect supercell, in the DFT code, 5 runs (256 atoms): 169 to 311 s each on one H200.", "HSE06 relaxations and searches for lower states under strain, in the DFT code (257 atoms): 739 s on one H100.", "DD-r²SCAN relaxation and search for lower states of the perfect supercell, in the DFT code (256 atoms): 122 s on one H200.", "DD-r²SCAN relaxation and search for lower states, in the DFT code (257 atoms): 129 s on one H100.", "r²SCAN relaxation and search for lower states of the perfect supercell, in the DFT code (256 atoms): 281 s on 32 vCPUs (AMD EPYC).", "r²SCAN relaxation and search for lower states, in the DFT code (257 atoms): 552 s on 32 vCPUs (AMD EPYC 9755)."]}